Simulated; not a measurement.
{"formula": "YPdCuSn2", "space_group": "I-4m2", "property": "orbital make-up of the electronic states", "method": {"name": "r²SCAN, with Löwdin's projections of the states", "program": "our DFT code", "known_error": "In our tests on 61 crystals, our DFT code and VASP agreed within 0.05 eV on a centre and 1 point on a share nine times in ten, but another choice of orbitals often changes a share by 10 to 60% of itself, and typically moves a centre by 0.1 eV, or by 0.3 for an early metal's d and 0.7 for a metal's p."}, "notes": ["Our DFT code projects the states on free atoms' orbitals, made orthogonal by Löwdin's method, and our own script averages over energy, so counts and shares are approximate.", "A shell's centre is the mean energy of the middle 80% of its filled states, over all its element's atoms, and its marks are the means around their 10% and 90% points. Its count includes its share of the bonds, so a formally empty shell has one too.", "Energies are from the Fermi level, and states are counted down to −12 eV, or −17 for Y 4d, Sn 5s and Sn 5p. A shell may have gaps between its marks, so its centre is a mean and needn't be a level. Weight in a distant band can pull a mark far out, and the centre too.", "Densities of states are of both spins, and are converged to about 5%, except beside narrow peaks and in dips. Those at the Fermi level are averaged over about 0.1 eV, so beside a steep edge they take in its tail.", "The rest of the states lies in shells that aren't named, such as most elements' outer s, or in no orbital, as between the atoms. Most metals' empty p shells aren't projected on, so their neighbours' counts and shares take in part of that weight.", "The d shell of Y is wide enough to take in part of the neighbours' states, so its weight in the filled states and at the Fermi level can be too high.", "These states are calculated without spin–orbit coupling, which would split Sn 5p."], "structure": {"cell": {"a": 4.355, "c": 11.174}, "sites": [["Y", "2a", 0, 0, 0], ["Pd", "2c", 0, 0.5, 0.25], ["Cu", "2d", 0, 0.5, 0.75], ["Sn", "4e", 0, 0, 0.3765]], "relaxed_in": "r²SCAN", "starting_structure": "a guess, made by putting other elements into a structure that a learned potential had relaxed, and scaling its cell"}, "values": {"filled_shells": {"Y 4d": {"electrons_per_atom": 2.0, "centre_eV": -2.07, "lower_mark_eV": -6.8, "upper_mark_eV": -0.3}, "Pd 4d": {"electrons_per_atom": 9.4, "centre_eV": -3.39, "lower_mark_eV": -4.7, "upper_mark_eV": -1.7}, "Cu 3d": {"electrons_per_atom": 9.8, "centre_eV": -3.17, "lower_mark_eV": -4.0, "upper_mark_eV": -2.3}, "Sn 5s": {"electrons_per_atom": 1.4, "centre_eV": -8.04, "lower_mark_eV": -9.7, "upper_mark_eV": -2.8}, "Sn 5p": {"electrons_per_atom": 3.0, "centre_eV": -3.13, "lower_mark_eV": -6.0, "upper_mark_eV": -0.7}}, "states_at_the_fermi_level_per_eV_per_atom": 0.35, "mean_states_per_eV_per_atom_in_ranges_from_the_fermi_level": {"−1.5 to 0 eV": 0.56, "−0.3 to 0 eV": 0.38, "0 to 0.3 eV": 0.34, "0 to 1.5 eV": 0.27}, "shares_at_the_fermi_level_percent": {"Y 4d": 35, "Sn 5p": 34, "Pd 4d": 11, "Cu 3d": 6, "Sn 5s": 5, "the rest": 9}, "states_at_the_fermi_level_per_eV_per_atom_of_its_element": {"Y 4d": 0.61, "Pd 4d": 0.2, "Cu 3d": 0.1, "Sn 5s": 0.043, "Sn 5p": 0.29}}, "ground_state": {"method": "r²SCAN", "program": "our DFT code", "energy_above_hull_meV_per_atom": 90, "magnetic_order": "none"}, "notes_on_the_results": {"notes": ["Within 1.5 eV of the Fermi level the density of states, per eV and atom and averaged over about 0.1 eV, is highest (0.69) at −1.20 eV. Within 1.5 eV of the Fermi level it is lowest (0.18) at +0.90 eV."]}, "run_times": {"this_property": ["Our DFT code, r²SCAN single point with density of states (5 atoms, 9×9×9 k-mesh, 16×16×16 k-mesh for the density of states): 47 s on 4 vCPUs (AMD EPYC)."]}}